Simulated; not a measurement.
{"formula": "Ru2RhAl3", "space_group": "Cmmm", "property": "plasma frequency and Fermi velocity", "method": {"name": "r²SCAN", "program": "The DFT code and BoltzTraP2 26.3.1", "known_error": "In our tests on 28 metals, its plasma frequencies missed the measured ones by 13% in the median and were mostly too high, most of all in the magnets Fe and FeSn, at 1.7 and 2.6 times the measured."}, "notes": ["BoltzTraP2 interpolated the bands from 1089 irreducible k-points. The sums over the Fermi surface are at 300 K, without spin–orbit coupling. The plasma frequency is Drude's, unscreened. All electrons are taken to have one mean free path λ, which isn't calculated. Correlations that make electrons heavier are left out."], "structure": {"cell": {"a": 4.213, "b": 12.64, "c": 2.98}, "sites": [["Ru", "4i", 0, 0.335, 0], ["Rh", "2a", 0, 0, 0], ["Al", "2c", 0.5, 0, 0.5], ["Al", "4j", 0, 0.1689, 0.5]], "relaxed_in": "r²SCAN", "starting_structure": "a guess, made by putting other elements into another crystal's structure, and relaxing or resizing it with learned potentials"}, "values": {"plasma_frequency_eV": 6.26, "rms_fermi_velocity_1e5_m_per_s": 5.62, "resistivity_times_mean_free_path_1e-16_ohm_m2": 8.56, "lowest_plasma_frequency_eV": 5.66, "highest_plasma_frequency_eV": 6.7, "resistivity_times_mean_free_path_along_best_axis_1e-16_ohm_m2": 7.0, "resistivity_times_mean_free_path_along_worst_axis_1e-16_ohm_m2": 10.5}, "ground_state": {"method": "r²SCAN", "program": "dft", "energy_above_hull_meV_per_atom": 7, "magnetic_order": "none"}, "notes_on_the_results": {"notes": ["The plasma frequency is 6.70 eV along c, 6.37 along a and 5.66 along b, with a root mean square of 6.26. On their own k-mesh, these sums have 0.63 states per eV and atom at the Fermi level.", "The resistivity times λ is 7.00 × 10⁻¹⁶ Ω m² along c, 8.86 along a and 10.5 along b, with a harmonic mean of 8.56."]}, "run_times": {"this_property": ["r²SCAN single point with band energies, 3 runs (6 atoms, 560 k-points): from 13 s (bands at 161 k-points) to 16 s (bands at 320 k-points) on 4 vCPUs (Intel Xeon), summing to 42 s.", "r²SCAN single point with band energies, 2 runs (6 atoms, 560 k-points): 6 s (bands at 432 k-points) and 10 s (bands at 1,089 k-points) on 16 vCPUs (AMD EPYC).", "BoltzTraP2, band interpolation and Boltzmann transport, 3 runs (6 atoms, 5 bands): from 16 s (161 irreducible k-points) to 23 s (1,089 irreducible k-points) on 4 vCPUs (AMD EPYC), summing to 56 s.", "Together these used 11 vCPU-minutes."]}}